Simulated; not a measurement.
{"reaction": "HfI4 + CH3CH2OH → Hf(CH3CH2O)I3 + HI", "what": "Protolysis in the gas: the CH3CH2O of CH3CH2OH takes the place of I on Hf, and that leaves with its H.", "about": "One reaction of two uncharged molecules in the gas. The first is a precursor for atomic layer or chemical vapour deposition, a fragment of one or the product of its earlier exchanges, and the other a co-reactant, etchant, by-product or radical that it may meet. Such reactions run where doses overlap, and are only analogues of those on a surface. The reaction was listed by rule, so the same pair may react faster in another way, and its molecules may never have been made. Each is taken as a monomer, though some, such as BH3 and many of Al's, dimerise. Formulas show which atoms are joined, and no multiple bonds.", "method": {"program": "PySCF 2.15.1, in Gaussian basis sets with density fitting. Elements beyond Kr have scalar-relativistic core potentials, and lighter ones no relativity.", "search": "The learned potential OrbMol-v2 searched each molecule's shapes, conformers and spins. It sought the path from random guesses with the bonds half made, and by drawing the free molecules together, and followed each saddle down on both sides. Isomers of one complex are taken to interconvert freely.", "structures": "The lowest few forms of each molecule and the lowest path's saddles were relaxed in ωB97X-D3(BJ), in def2-TZVP with def2-SVP on C and H. So were that path's intermediates, and the reactants' complex and the deepest one where the potential binds them by over 34 kJ/mol, in one whole spin. That functional also gave the harmonic vibrations (by finite differences), the dipoles, the Mayer bond orders and the Hirshfeld charges, whose free atoms are spherical, spin-restricted Hartree–Fock ones.", "energies": "Single points on those structures in def2-TZVPD, with no counterpoise correction. ωB97M-V is the main method, and each molecule has the spin that is lowest in it. Open shells are unrestricted, and so is a singlet saddle, pair's complex or molecule with a partly filled d shell, where ωB97X-D3(BJ) finds that lower. Those states were tested for stability only in that functional, from which the others start. The d⁰ molecules of Cr, Ru and Os were tested too, unless a doubt says otherwise, but are taken as open shells only where all four functionals prefer that by 8 kJ/mol or more, since exact exchange favours it. Other singlet molecules are restricted and untested. r²SCAN has no exact exchange, and usually puts barriers too low. Spin–orbit coupling is left out, but for the levels of free O, OH and halogen atoms, which are from separate first-order PBE0 runs in our DFT code.", "CCSD(T)": "On restricted Hartree–Fock orbitals with a frozen core, in def2-TZVPP, plus MP2's change on going to def2-QZVPP. It isn't extrapolated to a complete basis. Transition metals' outer s and p shells, and the d shells of Ga to Br and In to I, are correlated in these valence bases with no counterpoise correction, which overbinds their saddles and complexes (by up to 26 kJ/mol, or 39%, in a few tests in MP2).", "thermal_terms": "Ideal gases at 1 bar, of rigid rotors with unscaled harmonic vibrations, each in one conformer. The entropy of modes under about 100 cm⁻¹ is damped by Grimme's formula. All the methods share these terms.", "rates": "Transition-state theory from the free reactants over each saddle, with Eckart's tunnelling. That is in series with their meeting, as hard spheres 5 Å across, and with the products' parting, by detailed balance with such a meeting (or for a single product, with its falling apart at kT/h). They're forward rates, in the limit of high pressure, with any complex in a steady state. An error of 10 kJ/mol changes one eightfold at 300 °C. The shared entropies' error can be tenfold too, and isn't in the spread."}, "known_errors": ["Against measurements on small molecules, ωB97M-V missed three of our five marks. Its reaction enthalpies are off by 7 kJ/mol on average (8%) in 27 cases with no transition metal, which passed, and by 20 (24%) in 14 with one, which missed. Its 16 rates of abstraction are off threefold on average, which passed. Its 12 other rates are off twentyfold, and their changes between like cases by 106%, which missed. The worst are its only two of transition metals: Ti(NMe2)4 with NH3 is ten million times too slow, for no known reason, and Fe(CO)4 with H2, which changes spin, 20,000 times too fast. Its 20 activation energies are off by 7 kJ/mol (42%), which missed. In that order CCSD(T), which lacks that Ti case, is off by 6%, 16%, elevenfold, eightfold and 21%. Four more cases have no calculated rate. Nearly all the rates are of silanes and germanes, and none is of Mo, W, Ru, Rh or Ir, nor of an exchange between centres, a silylation, an addition to an oxo or a transfer of O.", "In 47 random cases with a rate, most of them small, a separate search from other random starts gave one over ten times higher in 1 (2%), by 300,000 times, and over ten times lower in 2.", "DFT refines only the potential's lowest saddle for a stage, unless that fails. "], "molecules": {"HfI4": {"spin": "singlet", "reacting_bonds": ["Hf–I 2.64 Å, order 1.26"], "charges_e": ["Hf +0.39"], "dipole_D": 0.0, "symmetry_number": 12}, "CH3CH2OH": {"spin": "singlet", "reacting_bonds": ["H–O 0.96 Å, order 0.98"], "dipole_D": 1.66, "symmetry_number": 1}, "Hf(CH3CH2O)I3": {"spin": "singlet", "reacting_bonds": ["Hf–O 1.86 Å, order 1.22"], "charges_e": ["Hf +0.52"], "dipole_D": 3.41, "symmetry_number": 1}, "HI": {"spin": "singlet", "reacting_bonds": ["H–I 1.61 Å, order 0.99"], "dipole_D": 0.51, "symmetry_number": 1}}, "reaction_enthalpy_at_298_K_kJ_mol": {"ωB97M-V": -34.3, "PW6B95-D3(BJ)": -22.3, "PBE0-D3(BJ)": -20.6, "r²SCAN-D4": -29.4, "CCSD(T)": -27.5, "range": "13.7 kJ/mol, 51% of their mean size", "signs": "agree"}, "of_which_zero_point_kJ_mol": -12.6, "reaction_entropy_at_298_K_J_mol_K": 3.6, "ωB97M-V_reaction_free_energy_at_1_bar_kJ_mol": {"100 °C": -35.2, "200 °C": -35.2, "300 °C": -35.2, "400 °C": -35.2}, "paths": [{"whole_spin": "singlet", "tries": 264, "path": "The lowest found. A lower one may exist.", "stages": [{"saddle_between": "the reactants' complex and the products' complex, by descents in DFT", "imaginary_mode_cm-1": "556i", "enthalpy_over_the_free_reactants_at_298_K_kJ_mol": {"ωB97M-V": -5.4, "PW6B95-D3(BJ)": -0.7, "PBE0-D3(BJ)": -4.3, "r²SCAN-D4": -8.9, "range": "8.2 kJ/mol, of values near zero", "signs": "too near zero to tell"}, "of_which_zero_point_kJ_mol": -13.1, "entropy_at_298_K_J_mol_K": -153.8, "parting": ["Hf–I 3.10 Å, order 0.40", "H–O 1.50 Å, order 0.15"], "forming": ["Hf–O 1.98 Å, order 0.90", "H–I 1.72 Å, order 0.76"], "charge_on_the_first_reactants_atoms_e": -0.01, "structure_Å": "Hf 0.00 0.00 0.00; I 1.68 0.31 -2.05; I 1.75 -0.29 1.99; I -2.21 -1.02 1.92; I -1.35 2.30 -0.14; C 0.55 -3.62 -1.13; H 0.27 -4.06 -0.16; H 1.49 -3.06 -1.00; H 0.73 -4.44 -1.84; C -0.54 -2.71 -1.65; H -1.49 -3.25 -1.81; H -0.25 -2.24 -2.61; O -0.81 -1.65 -0.72; H -1.73 -1.77 0.46"}], "lowest_complexes_found": [{"what": "the reactants' complex", "enthalpy_over_the_free_reactants_at_298_K_kJ_mol": {"ωB97M-V": -84.3, "PW6B95-D3(BJ)": -78.0, "PBE0-D3(BJ)": -76.2, "r²SCAN-D4": -73.5, "range": "10.8 kJ/mol, 14% of their mean size", "signs": "agree"}, "entropy_at_298_K_J_mol_K": -145.0, "parting": ["Hf–I 2.71 Å, order 1.02", "H–O 0.97 Å, order 0.92"], "forming": ["Hf–O 2.27 Å, order 0.36", "H–I 2.79 Å, order 0.04"], "charge_on_the_first_reactants_atoms_e": -0.22}]}], "rates": {"°C": [100, 200, 300, 400], "log10_rate_constant_cm3_per_molecule_and_s": {"ωB97M-V": [-13.8, -13.9, -13.9, -13.9], "PW6B95-D3(BJ)": [-14.5, -14.4, -14.3, -14.2], "PBE0-D3(BJ)": [-14.0, -14.0, -14.0, -14.0], "r²SCAN-D4": [-13.3, -13.5, -13.6, -13.6], "range": [1.2, 0.9, 0.7, 0.6]}, "ωB97M-V_log10_chance_per_collision": [-4.3, -4.5, -4.5, -4.5], "ωB97M-V_limited_at_300_°C_by": "a saddle", "ωB97M-V_tunnelling_factor_at_the_highest_saddle": [1.0, 1.0, 1.0, 1.0]}, "run_times": ["search over shapes, conformers and spins, with the learned potential OrbMol-v2, 4 runs (2 to 12 atoms): 7 to 31 s each on 4 vCPUs (AMD EPYC, Intel Xeon).", "ωB97X-D3(BJ) relaxations and vibrations, and single points in four functionals, in PySCF, 2 runs (5 to 12 atoms): 308 to 1,611 s each on 8 vCPUs (AMD EPYC, Intel Xeon).", "ωB97X-D3(BJ) relaxations and vibrations, and single points in four functionals, in PySCF, 2 runs (2 to 9 atoms): 11 to 112 s each on 4 vCPUs (AMD EPYC, Intel Xeon).", "search for a reaction's path, with the learned potential OrbMol-v2, 2 runs (14 atoms): 344 to 494 s each on 16 vCPUs (AMD EPYC).", "ωB97X-D3(BJ) saddle search and vibrations, and single points in four functionals, in PySCF (14 atoms): 2,989 s on 16 vCPUs (AMD EPYC).", "ωB97X-D3(BJ) relaxation of a complex, its vibrations, and single points in four functionals, in PySCF (14 atoms): 1,239 s on 16 vCPUs (AMD EPYC).", "CCSD(T) in a triple-zeta basis, and MP2 in that and a quadruple-zeta one, in PySCF (5 atoms): 1,367 s on 16 vCPUs (AMD EPYC).", "CCSD(T) in a triple-zeta basis, and MP2 in that and a quadruple-zeta one, in PySCF, 2 runs (2 to 9 atoms): 5 to 73 s each on 4 vCPUs (AMD EPYC, Intel Xeon).", "CCSD(T) in a triple-zeta basis, and MP2 in that and a quadruple-zeta one, in PySCF (12 atoms): 6,822 s on 32 vCPUs (Intel Xeon)."]}